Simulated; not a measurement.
{"formula": "PdSc6S4", "space_group": "Cmcm", "property": "Bader charges", "method": {"name": "r²SCAN, with Bader's analysis of the density", "program": "our DFT code", "known_error": "In our tests on over 100 crystals, our DFT code's and VASP's mean charges of an element differed by 0.01 e in the median, and by about 0.3 e at most, in perchlorates, where our DFT code's match a calculation with all the electrons."}, "notes": ["Sites are numbered by element in the order of the structure's list, and are given only where an element's atoms differ by 0.05 e or more.", "A Bader charge is not an oxidation state: in a salt it's usually smaller, and in an alloy it also counts how the atoms share the space.", "Our own script averages the atoms' charges, and gives any maximum of the density on a bond between two like atoms of a non-metal or metalloid to those atoms.", "Electrons between the atoms, as in an electride, count as an atom's unless the density has a maximum there."], "values": {"mean_charges_e": {"Pd": -2.55, "Sc": 1.51, "S": -1.63}, "charges_of_unlike_sites_e": {"Sc1": 1.64, "Sc2": 1.46, "Sc3": 1.6, "Sc4": 1.4, "S1": -1.67, "S2": -1.6}, "mean_basin_volumes_Å3": {"Pd": 35.3, "Sc": 12.2, "S": 24.4}}, "structure": {"cell": {"a": 3.621, "b": 12.076, "c": 18.846}, "sites": [["Pd", "4c", 0, 0.166, 0.25], ["Sc", "4a", 0, 0, 0], ["Sc", "4c", 0, 0.8324, 0.25], ["Sc", "8f", 0, 0.2742, 0.0883], ["Sc", "8f", 0, 0.446, 0.665], ["S", "8f", 0, 0.0863, 0.6241], ["S", "8f", 0, 0.3598, 0.5396]], "relaxed_in": "r²SCAN", "starting_structure": "a guess, made by putting other elements into another crystal's structure, and relaxing or resizing it with learned potentials"}, "ground_state": {"method": "r²SCAN", "program": "our DFT code", "energy_above_hull_meV_per_atom": 2, "magnetic_order": "none"}, "run_times": {"this_property": ["Our DFT code, r²SCAN single point with Bader charges (22 atoms, 216 k-points): 36 s on 16 vCPUs (Intel Xeon)."]}}